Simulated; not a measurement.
{"formula": "K2SnS4", "space_group": "C2/m", "property": "orbital make-up of the electronic states", "method": {"name": "r²SCAN+rVV10, with Löwdin's projections of the states", "program": "our DFT code", "known_error": "In our tests on 61 crystals, our DFT code and VASP agreed within 0.05 eV on a centre and 1 point on a share nine times in ten, but another choice of orbitals often changes a share by 10 to 60% of itself, and typically moves a centre by 0.1 eV, or by 0.3 for an early metal's d and 0.7 for a metal's p."}, "notes": ["Our DFT code projects the states on free atoms' orbitals, made orthogonal by Löwdin's method, and our own script averages over energy, so counts and shares are approximate.", "A shell's centre is the mean energy of the middle 80% of its filled states, over all its element's atoms, and its marks are the means around their 10% and 90% points. Its count includes its share of the bonds, so a formally empty shell has one too.", "Energies are from the valence-band top, and states are counted down to −17 eV. A shell may have gaps between its marks, so its centre is a mean and needn't be a level. Weight in a distant band can pull a mark far out, and the centre too.", "The shares of the highest filled and the lowest empty state are means over any states that are degenerate with them. Those within 0.3 eV can differ, since a flatter band nearby can outweigh that state.", "The rest of the states lies in shells that aren't named, such as most elements' outer s, or in no orbital, as between the atoms. Most metals' empty p shells aren't projected on, so their neighbours' counts and shares take in part of that weight.", "These states are calculated without spin–orbit coupling, which would split Sn 5p.", "The remaining notes are on the crystal's structure and ground state.", "The gap in r²SCAN+rVV10 is typically 20 to 30% too narrow, by our tests."], "structure": {"cell": {"a": 14.456, "b": 7.167, "c": 9.325, "beta": 123.24}, "sites": [["K", "4i", 0.0843, 0, 0.3473], ["K", "4i", 0.3485, 0, 0.206], ["Sn", "4i", 0.3307, 0, 0.7738], ["S", "4i", 0.1615, 0, 0.7487], ["S", "4i", 0.369, 0, 0.5626], ["S", "8j", 0.08, 0.2362, 0.0259]], "relaxed_in": "r²SCAN+rVV10", "starting_structure": "a guess, made by putting other elements into a known structure and scaling its cell"}, "values": {"filled_shells": {"K 3p": {"electrons_per_atom": 6.0, "centre_eV": -13.37, "lower_mark_eV": -13.5, "upper_mark_eV": -13.2}, "Sn 5s": {"electrons_per_atom": 1.2, "centre_eV": -8.5, "lower_mark_eV": -13.2, "upper_mark_eV": -4.9}, "Sn 5p": {"electrons_per_atom": 2.0, "centre_eV": null, "lower_mark_eV": null, "upper_mark_eV": -1.8}, "S 3p": {"electrons_per_atom": 4.7, "centre_eV": -2.31, "lower_mark_eV": -5.7, "upper_mark_eV": -0.8}}, "shares_within_0.3_eV_of_the_valence_band_top_percent": {"S 3p": 95, "Sn 5p": 2, "the rest": 3}, "shares_within_0.3_eV_of_the_conduction_band_bottom_percent": {"S 3p": 50, "Sn 5s": 19, "Sn 5p": 3, "the rest": 28}, "shares_of_the_highest_filled_state_percent": {"S 3p": 96, "Sn 5p": 1, "the rest": 3}, "shares_of_the_lowest_empty_state_percent": {"S 3p": 40, "Sn 5s": 24, "Sn 5p": 2, "the rest": 35}}, "ground_state": {"method": "r²SCAN+rVV10", "program": "our DFT code", "energy_above_hull_meV_per_atom": 53, "magnetic_order": "none"}, "notes_on_the_results": {"notes": ["Part of Sn 5p lies far down, among the s bands, which pull its lower mark down to −12.6 eV, and can pull its centre too, which comes out at −5.71 eV, so neither is given as a value.", "The highest energy at which K 3p holds most of the states is −13.22 eV, and the next band begins 0.55 eV above that."]}, "run_times": {"this_property": ["Our DFT code, r²SCAN+rVV10 single point with density of states (14 atoms, 5×5×5 k-mesh, 10×10×10 k-mesh for the density of states): 32 s on 16 vCPUs (AMD EPYC)."]}}